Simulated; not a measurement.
{"property": "nucleation of a metal on a surface: a small cluster, flat against heaped", "metal": "Pd", "atoms": 5, "substrate": "bare RuAl(110)", "series": ["Pd clusters on bare RuAl(110), by the number of atoms", "Clusters of 5 atoms on bare RuAl(110), by the metal", "Clusters of 5 Pd atoms, by the substrate"], "slab": "The slab was cut from the bulk crystal, with 4 atomic layers. The lowest 2 are held at the bulk's places. Its cell has 64 atoms. In r²SCAN+rVV10 this slab is slightly lower with weak magnetic moments, which may be an artefact of the functional.", "method": "Plane-wave PAW DFT, with a dipole correction, a 3×3 k-mesh and 0.15 eV of Gaussian smearing, from which the energies are extrapolated to none. PBEsol (cutoff 420 eV) chose the structures. r²SCAN+rVV10 (450 eV) and RPBE (420 eV) relaxed those again wherever they give a value, with no wider search. All are on r²SCAN+rVV10's lattice. In the DFT code each final energy had a search for lower electronic states with collinear spins, which doesn't try every magnetic order. There is no spin–orbit, zero-point or thermal term, and no vibrations were calculated. The free atom is in each method's lowest state, which needn't be the real atom's.", "search": "The learned potentials PET-MAD-S v1.6.0 and PET-OMat-S v1.0.0 (with D3) and a third one relaxed 470 random, grown and altered starts, and any that split or came within 4.3 Å of its periodic image was dropped. PBEsol at 420 eV on a 2×2 k-mesh shifted off Γ began to relax 21 of their low structures, and went on with 8, of which 4 had the full settings. A potential also chose some of the relaxations' steps, but every structure here ends on DFT's own forces (at most 0.06 eV/Å, or 0.08 in the other relaxed methods).", "definitions": "A cluster is heaped if an atom sits on top of others, or stands over 1.2 Å above one and clearly further from the slab, so an upright one counts. Any other is called flat, and can be tilted, puckered or even three-dimensional. Either may be a saddle. One under which a bond of the slab has parted counts apart, as reacted. Reactions, alloying and defects weren't searched for. But for their difference, the energies are of the lower of flat and heaped, and a positive binding is a gain.", "known_errors": "This method missed our own marks against measurements. In r²SCAN+rVV10, dimers' binding on metals had a median error of 47% (0.09 eV; always guessing the measured median gives 34%), too strong in 6 of 14, with the right sign in 10 of 11 changes over 0.1 eV. Lone atoms' binding, nearly all on metals, had a median error of 26% (0.53 eV; always guessing the measured median gives 15%), too strong in 21 of 26, with the right sign in 48 of 62 changes over 0.1 eV. Whether the flat cluster of six is the lower gave the observed wetting in 50 of 59 pairs, and wrongly said 'wets' in 9 and 'does not wet' in 0, while guessing that metals alone are wetted gets 50. No nitride, silica or passivated face was among these. A search of twice the effort from another seed, on 25 random pairs of this sort, ended over 0.1 eV lower for 8 of 129 structures and as much higher for 1 (by at most 1.2 eV, or 11% of that one's binding against free atoms). It found 6 forms that the first hadn't, and missed 3. With a denser mesh (and a metal one layer thicker) or a wider sheet, the binding per atom of 12 clusters of four against free atoms moved by at most 0.09 eV (2%). Heaped less flat moved by at most 0.11 eV (10% of its mean size), but for one case whose new search missed the lowest heap, by 2.0 eV.", "doubts": ["Bulk Pd is magnetic in r²SCAN+rVV10 and RPBE, which the real metal isn't.", "Some of these results are doubtful; see the notes after them."], "energies_eV": {"heaped less flat, for the whole cluster (positive if flat is lower)": {"PBEsol": 1.48, "r²SCAN+rVV10": 1.69, "RPBE": 1.46}, "binding per atom, against lone adatoms": {"PBEsol": 0.2, "r²SCAN+rVV10": 0.16, "RPBE": 0.08}, "binding of the last atom, against a lone adatom": {"PBEsol": 0.4, "r²SCAN+rVV10": 0.41, "RPBE": 0.2}, "energy per atom over the bulk metal": {"PBEsol": -0.05, "r²SCAN+rVV10": -0.02, "RPBE": -0.25}, "binding per atom, against free atoms": {"PBEsol": 4.49, "r²SCAN+rVV10": 4.46, "RPBE": 3.34}, "binding against two clusters, of 3 and 2 atoms": {"PBEsol": 0.55, "r²SCAN+rVV10": 0.46, "RPBE": 0.33}}, "agreement_on_the_sign": {"heaped less flat, for the whole cluster (positive if flat is lower)": "all 3 methods agree", "binding per atom, against lone adatoms": "all 3 methods agree"}, "structures_in_PBEsol": {"surface_cell_ang": [[11.91, 0.0], [-5.95, 8.42]], "flat": {"shape": "planar", "raised_atoms": 0, "distances_between_neighbours_ang": [2.79, 2.79, 2.81, 2.81, 2.83, 2.85, 2.85], "each_atom's_nearest_in_the_slab_ang": ["Al 2.38, Al 2.50, Ru 2.67", "Al 2.49, Al 2.49, Ru 2.67", "Al 2.55, Ru 2.55, Ru 2.63", "Al 2.38, Al 2.50, Ru 2.67", "Ru 2.55, Al 2.55, Ru 2.63"], "heights_over_the_clean_slab's_highest_atom_but_H_ang": [1.84, 1.91, 2.03, 1.84, 2.04], "largest_move_of_a_slab_atom_but_H_ang": 0.12, "bader_charge_e": -2.73, "atoms'_Hirshfeld_moments_muB": [0.0, 0.0, 0.0, 0.0, 0.0], "moment_of_the_cell_muB": 0.0, "work_function_eV": 4.46, "binding_within_the_cluster_lifted_off_and_frozen_eV": 7.76, "binding_of_that_frozen_cluster_to_the_slab_eV": 14.71, "distance_to_its_periodic_image_ang": 6.2, "atoms_from_its_middle_ang": ["Pd 2.81 1.01 -0.09", "Pd 0.00 0.93 -0.02", "Pd -1.41 -1.47 0.10", "Pd -2.81 1.01 -0.09", "Pd 1.41 -1.47 0.10"], "nearest_slab_atoms_ang": ["Al -1.44 1.22 -2.03", "Al 1.44 1.23 -2.03", "Al -4.51 1.15 -1.91", "Al 4.51 1.15 -1.91", "Al -1.51 -3.07 -1.89", "Ru 0.00 -0.92 -1.95", "Al 1.51 -3.07 -1.89", "Ru -3.00 -0.92 -1.93", "Ru 3.00 -0.92 -1.93", "Ru -3.00 3.24 -1.91", "Ru 3.00 3.24 -1.91", "Ru 0.00 3.33 -1.94"]}, "heaped": {"shape": "three-dimensional", "raised_atoms": 1, "distances_between_neighbours_ang": [2.65, 2.65, 2.65, 2.65, 2.75, 2.75, 2.79, 2.79], "each_atom's_nearest_in_the_slab_ang": ["Al 2.43, Ru 2.56, Ru 2.64", "Al 4.08", "Al 2.43, Ru 2.56, Ru 2.64", "Al 2.43, Ru 2.56, Ru 2.64", "Al 2.43, Ru 2.56, Ru 2.64"], "heights_over_the_clean_slab's_highest_atom_but_H_ang": [1.94, 3.73, 1.94, 1.94, 1.94], "largest_move_of_a_slab_atom_but_H_ang": 0.09, "bader_charge_e": -1.7, "atoms'_Hirshfeld_moments_muB": [0.0, 0.0, 0.0, 0.0, 0.0], "moment_of_the_cell_muB": 0.0, "work_function_eV": 4.65, "binding_within_the_cluster_lifted_off_and_frozen_eV": 9.74, "binding_of_that_frozen_cluster_to_the_slab_eV": 11.25, "distance_to_its_periodic_image_ang": 6.5, "atoms_from_its_middle_ang": ["Pd 1.39 1.37 -0.36", "Pd 0.00 0.00 1.43", "Pd -1.40 1.37 -0.36", "Pd 1.39 -1.37 -0.36", "Pd -1.39 -1.37 -0.36"], "nearest_slab_atoms_ang": ["Al -1.51 0.00 -2.36", "Al 1.51 0.00 -2.36", "Ru 0.00 2.20 -2.34", "Ru 0.00 -2.20 -2.33", "Ru 3.01 2.13 -2.29", "Ru -3.02 2.13 -2.29", "Ru -3.01 -2.13 -2.29", "Ru 3.01 -2.13 -2.29"]}}, "lone_adatom": {"binding_against_the_free_atom_eV": {"PBEsol": 4.29, "r²SCAN+rVV10": 4.31, "RPBE": 3.26}, "in_PBEsol": {"each_atom's_nearest_in_the_slab_ang": ["Al 2.40, Al 2.40, Ru 2.72, Ru 2.72"], "heights_over_the_clean_slab's_highest_atom_but_H_ang": [1.79], "largest_move_of_a_slab_atom_but_H_ang": 0.11, "bader_charge_e": -0.79, "atoms'_Hirshfeld_moments_muB": [0.0], "moment_of_the_cell_muB": 0.0, "work_function_eV": 4.54}}, "free_atom's_unpaired_electrons": {"PBEsol": 0.0, "r²SCAN+rVV10": 0.0, "RPBE": 0.0}, "bulk_metal_cohesive_energy_eV": {"PBEsol": 4.44, "r²SCAN+rVV10": 4.44, "RPBE": 3.09}, "clean_slab_in_PBEsol": {"work_function_eV": 4.78}, "other_runs": "Those of the lone adatom, the clean slab and the other references are in this pair's record of two atoms, and each smaller cluster's in its own.", "notes_on_the_results": {"doubts": ["The program questioned the state or energy of the lone adatom in r²SCAN+rVV10 (lower_energy_magnetic_state), the flat cluster of 4 in r²SCAN+rVV10 (lower_energy_magnetic_state), the flat cluster in r²SCAN+rVV10 (lower_energy_magnetic_state) and the clean slab in r²SCAN+rVV10 (lower_energy_magnetic_state).", "The clean slab is magnetic in r²SCAN+rVV10, which may be an artefact, and the energies there include whatever of that magnetism the metal quenches."]}, "run_times": ["relaxations with a learned potential, and not DFT, 5 runs (69 atoms): 1 to 13 s each on one shared H100.", "search for a cluster's structures on the learned potential PET-MAD-S v1.6.0 (69 atoms): 290 s on 8 vCPUs (AMD EPYC).", "search for a cluster's structures on the learned potential PET-OMat-S v1.0.0 (69 atoms): 219 s on 8 vCPUs (Intel Xeon).", "PBEsol points of a first look at a cluster, in the DFT code, 9 runs (69 atoms): 9 to 14 s each on one H100.", "PBEsol points of a first look at a cluster (first steps chosen on PET-MAD-S v1.6.0, corrected to them), in the DFT code, 6 runs (69 atoms): 16 to 19 s each on one H100.", "PBEsol points of a first look at a cluster (first steps chosen on PET-OMat-S v1.0.0, corrected to them), in the DFT code, 6 runs (69 atoms): 15 to 18 s each on one H100.", "PBEsol points that relax a cluster (first steps chosen on PET-MAD-S v1.6.0, corrected to them), in the DFT code (69 atoms): 20 s on one H100.", "PBEsol points that relax a cluster (first steps chosen on PET-OMat-S v1.0.0, corrected to them), in the DFT code, 2 runs (69 atoms): 20 to 24 s each on one H100.", "PBEsol points that relax a cluster, with the search for lower states (first steps chosen on PET-OMat-S v1.0.0, corrected to them), in the DFT code, 3 runs (69 atoms): 24 to 27 s each on one H100.", "PBEsol points that relax a cluster, with the search for lower states (first steps chosen on PET-MAD-S v1.6.0, corrected to them), in the DFT code (69 atoms): 31 s on one H100.", "r²SCAN+rVV10 points that relax a cluster, with the search for lower states (first steps chosen on PET-OMat-S v1.0.0, corrected to them), in the DFT code, 2 runs (69 atoms): 36 to 42 s each on one H100.", "RPBE points that relax a cluster, with the search for lower states (first steps chosen on PET-OMat-S v1.0.0, corrected to them), in the DFT code, 2 runs (69 atoms): 25 to 30 s each on one H100.", "PBEsol single points of a cluster lifted off its slab, with the search for lower states, in the DFT code, 2 runs (5 atoms): 10 to 12 s each on one H100."]}